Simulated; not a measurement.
{"material": "P2₁/c Co₂Al₉(101) on R3m InSe(0001)", "family": "metals on semiconductors and insulators", "design": {"substrate": "InSe R3m", "film": "Co2Al9", "fit": 1}, "method": "One abrupt interface between two stoichiometric slabs in vacuum, at 0 K, with the film strained to the substrate. Indices are on the axes of each space group's standard setting. Each crystal was relaxed beforehand in r²SCAN+rVV10 in VASP. The learned potential PET-MAD ranked its faces and endings, and with D3 chose the arrangement, and but for magnetic metals and some other magnets set the film's thinning and inner displacements and each slab's far face, which DFT holds as they are. r²SCAN+rVV10 in our DFT code (PAW, 480 eV, dipole correction) relaxed up to 6 Å on each side of the interface, and the same atoms of each slab alone, for up to three pairs of endings. The values are those of the pair with the highest work of separation less the cost of its two cuts, which is the potential's less what the bare slabs gain in DFT. That pair's bare film is then compared, by its shape, with a table, made once beforehand, of the substrates that this library's calculations relaxed for the same cut of its face. Here the most like of them lies clearly above the lowest in a cell that tiles this one, of those with no more paired anions. So the film is also started from that lowest slab, strained to fit, and relaxed and run in the same way as the search's. It ends 0.27 J/m² lower, so the work of separation, the film's bare levels and the dipole are that film's. Band edges are those of the unstrained bulk crystals in HSE06, plus any spin–orbit shift, lined up by the atoms' potentials in each slab's middle, and followed to the interface along any field there. The spin–orbit shifts of InSe are from r²SCAN in VASP.", "check_against_measurements": {"summary": "The barriers were compared with published measurements on 249 pairs, whatever face was measured and with a pair's two barriers related by its measured gap, and were 0.45 eV off for electrons and 0.53 for holes (root mean square), with the largest misses on wide gaps. Their differences between two substrates under one metal beat predicting none, though for electrons only narrowly without the gaps of over 5 eV, but those between two metals on one substrate didn't: they were 0.44 eV off against 0.38, though 70% of those measured at 0.2 eV or more had the right sign. The works were compared with those of 62 pairs, mostly from liquid drops on ceramics or glass and then raised by 28% (the median by which the solid metals' calculated surface energies exceed their liquids' measured surface tensions), and were 0.76 J/m² too high on average, most of all on nitrides, SiC and diamond, and their differences were worse than predicting none (1.04 against 0.54 J/m²). The dipole is unchecked. Where two metals' barriers were calculated to differ by 0.65 eV or more, the measured difference was typically a third of that, so a ranking of metals is the calculation's, and may not hold in real contacts. The 25 electron barriers that were calculated at 0.6 eV or less, with 1.5 eV or more for holes, were 0.5 eV too low on average. About a fifth of the library was added after this comparison: most of its magnets, ordered alloys and semimetals, every crystal of over 24 atoms, and those with Pr, Nd or a noble gas. Eleven electron barriers with those metals, seven of them Cr's, were then 0.77 eV off, or 0.43 without Cr on BN, which was 2.2 eV too low. Three more were stopped unfinished.", "properties": {"electron barrier": {"bar": "missed, with an error in a change of substrate of 0.63 eV, against a bar of 0.40 and 1.31 for predicting no change", "least_change_taken_as_resolved": "0.65 eV"}, "hole barrier": {"bar": "missed, with an error in a change of substrate of 0.80 eV, against a bar of 0.40 and 1.71 for predicting no change", "least_change_taken_as_resolved": "0.8 eV"}}, "failed": {"a barrier's change between two metals on one substrate": "an error of 0.44 eV, against a bar of 0.40 and 0.38 for predicting no change", "work of separation": "an error in a change of 1.04 J/m², against a bar of 0.45 and 0.54 for predicting no change"}}, "known_limit": "Against measurements of liquid metals on crystals with a gap, this method's works of separation did worse than predicting no change. They are those of ideal, clean faces, and can be many times the measured ones, above all on diamond, SiC and nitrides. Our DFT code often warns that a k-mesh, which is shifted off Γ, lacks the crystal's symmetry. For 107 bulk crystals with that warning, the HSE06 gaps were within 0.1 eV of VASP's. Its effect on the slabs is untested.", "warnings": ["Nothing tests how far the two crystals would react in time, or whether this interface could be grown. Other faces, endings or oxygen contents can give very different values."], "caution": "Some of these results are doubtful; see the notes after them.", "substrate": {"formula": "InSe", "space_group": "R3m", "lattice_lengths_A": [4.022, 4.022, 25.297], "face": "(0001)", "cells_in_the_ending": 1, "outer_planes_before_relaxing": "Se, In at 1.3 Å", "on_the_relaxed_bare_face": "each element's outermost atom lies at a depth of 0.0 Å for Se and 1.3 Å for In", "hse06_gap_eV": 1.12, "r2scan_rvv10_gap_without_spin_orbit_coupling_eV": 0.8, "spin_orbit_coupling_included": true, "bare_ionisation_energy_eV": 5.68, "bare_electron_affinity_eV": 4.55}, "film": {"formula": "Co2Al9", "space_group": "P2_1/c", "lattice_lengths_A": [6.127, 6.216, 8.448], "face": "(101)", "cells_in_the_ending": 1, "outer_planes_before_relaxing": "Co, Al at 0.5 Å, CoAl at 1.0 Å, Al₂ at 1.3 Å", "on_the_relaxed_bare_face": "each element's outermost atom lies at a depth of 0.0 Å for Al and 0.5 Å for Co", "note": "The lattice lengths are the unstrained crystal's, and the bare levels the strained film's.", "bare_work_function_eV": 4.2}, "fit": "2 cells of Co₂Al₉(101) on 9 of InSe(0001), with [1-1-1] along [1-210], in 126.1 Å² and 218 atoms; the film is strained by −2.9% and −3.9% in the plane and +2.7% along its normal", "values": {"electron_barrier_eV": 0.48, "hole_barrier_eV": 0.64, "work_of_separation_J_per_m2": 0.66, "shortest_distance_across_A": 2.28, "interface_dipole_eV": -0.84}, "standard_errors": {}, "definitions": {"electron_barrier_eV": "The substrate's conduction edge less the Fermi level.", "hole_barrier_eV": "The Fermi level less the substrate's valence edge.", "work_of_separation_J_per_m2": "The energy to part the interface into two relaxed slabs, with the film still strained.", "shortest_distance_across_A": "The shortest distance between an atom of the substrate and one of the film.", "interface_dipole_eV": "How far joining raises the film's levels against the substrate's, from where a common vacuum level puts them."}, "search": ["the learned potential PET-MAD, with D3's dispersion, relaxed 48 placings of 3 pairs of endings, and has a work of separation of 0.96 J/m² for this one, against its own bare slabs", "InSe ends, before relaxing and in one cell of its face, in Se, In at 1.3 Å", "Co₂Al₉ ends, before relaxing and in one cell of its face, in Co, Al at 0.5 Å, CoAl at 1.0 Å, Al₂ at 1.3 Å"], "other_endings": ["with Co₂Al₉ ending in CoAl, Al₂ at 0.4 Å, Al₂ at 0.7 Å, Al₂ at 1.1 Å, the search's own cells rank 0.15 J/m² behind in the same DFT, and that pair was taken no further", "with Co₂Al₉ ending in Al, CoAl at 0.5 Å, Al₂ at 0.8 Å, Al₂ at 1.2 Å, the search's own cells rank 0.25 J/m² behind in the same DFT, and that pair was taken no further"], "bonding": "shortest distance across 2.28 Å (Co–Se, the film's atom first); contacts within 1.17 times their covalent radii and 0.7 Å of both atoms' shortest: Co–Se 5.6 per nm² at 2.28–2.77 Å, Al–Se 5.6 per nm² at 2.47–2.66 Å, Co–In 0.8 per nm² at 2.66 Å", "structure": {"cell_A": [[12.066, 0.0, 0.0], [-6.033, 10.449, 0.0], [0.0, 0.0, 50.4]], "symbols": "Se In In Se Se In In Se Se In In Se Se In In Se Se In In Se Se In In Se Se In In Se Se In In Se Se In In Se Se In In Se Se In In Se Se In In Se Se In In Se Se In In Se Se In In Se Se In In Se Se In In Se Se In In Se Se In In Se Se In In Se Se In In Se Se In In Se Se In In Se Se In In Se Se In In Se Se In In Se Se In In Se Al Al Al Al Al Al Al Al Co Al Co Al Al Al Al Al Al Al Al Co Al Co Al Al Al Al Al Al Al Al Co Al Co Al Al Al Al Al Al Al Al Co Al Co Al Al Al Al Al Al Al Al Co Al Co Al Al Al Al Al Al Al Al Co Al Co Al Al Al Al Al Al Al Al Co Al Co Al Al Al Al Al Al Al Al Co Al Co Al Al Al Al Al Al Al Al Co Al Co Al Al Al Al Al Al Al Al Co Al Co", "substrate_atoms": 108, "positions_from_the_learned_potential_A": [[2.02, 3.49, 7.43], [0.0, 2.33, 8.7], [-0.0, 2.32, 11.5], [4.02, 0.0, 12.77], [-0.0, 2.32, 15.87], [2.01, 1.16, 17.14], [2.01, 1.16, 19.93], [0.0, 2.32, 21.2], [2.01, 1.16, 24.3], [0.01, 0.03, 25.54], [10.03, 2.98, 28.31], [2.09, 1.32, 30.01], [0.0, 6.97, 7.43], [-2.01, 5.81, 8.7], [-2.01, 5.81, 11.5], [2.01, 3.48, 12.77], [-2.01, 5.81, 15.87], [0.0, 4.64, 17.14], [0.0, 4.64, 19.93], [-2.01, 5.81, 21.2], [-0.0, 4.64, 24.3], [10.05, 3.48, 25.53], [-4.12, 7.47, 28.32], [-0.21, 4.58, 29.6], [4.03, 0.01, 7.43], [-4.02, 9.29, 8.7], [-4.02, 9.29, 11.5], [0.0, 6.97, 12.77], [-4.02, 9.29, 15.87], [-2.01, 8.13, 17.14], [-2.01, 8.13, 19.93], [-4.02, 9.29, 21.2], [-2.01, 8.13, 24.3], [8.04, 6.94, 25.57], [-5.09, 10.16, 28.13], [-1.95, 8.14, 29.76], [6.04, 3.49, 7.43], [4.03, 2.33, 8.7], [4.02, 2.32, 11.5], [8.04, 0.0, 12.77], [4.02, 2.32, 15.87], [6.03, 1.16, 17.14], [6.03, 1.16, 19.93], [4.02, 2.32, 21.2], [6.03, 1.16, 24.3], [4.0, 0.0, 25.64], [1.74, 3.32, 28.25], [7.8, 1.49, 30.61], [4.03, 6.97, 7.43], [2.02, 5.81, 8.7], [2.01, 5.81, 11.5], [6.03, 3.48, 12.77], [2.01, 5.81, 15.87], [4.02, 4.64, 17.14], [4.02, 4.64, 19.93], [2.01, 5.81, 21.2], [4.02, 4.64, 24.3], [2.02, 3.47, 25.5], [-0.07, 6.92, 28.33], [3.55, 4.78, 29.48], [8.05, 0.01, 7.43], [0.0, 9.29, 8.7], [0.0, 9.29, 11.5], [4.02, 6.97, 12.77], [-0.0, 9.29, 15.87], [2.01, 8.13, 17.14], [2.01, 8.13, 19.93], [0.0, 9.29, 21.2], [2.01, 8.13, 24.3], [-0.01, 6.98, 25.53], [4.5, 0.28, 28.49], [2.03, 8.17, 29.61], [-2.01, 3.49, 7.43], [8.05, 2.33, 8.7], [8.04, 2.32, 11.5], [12.07, 0.0, 12.77], [8.04, 2.32, 15.87], [10.06, 1.16, 17.14], [10.06, 1.16, 19.93], [8.04, 2.32, 21.2], [10.06, 1.16, 24.3], [8.03, 0.03, 25.58], [5.57, 3.03, 28.9], [10.54, 0.33, 29.03], [-4.02, 6.97, 7.43], [6.04, 5.81, 8.7], [6.03, 5.81, 11.5], [10.06, 3.48, 12.77], [6.03, 5.81, 15.87], [8.04, 4.64, 17.14], [8.04, 4.64, 19.93], [6.03, 5.81, 21.2], [8.04, 4.64, 24.3], [6.01, 3.43, 25.82], [4.12, 7.11, 28.33], [8.03, 4.7, 29.01], [0.0, 0.01, 7.43], [4.03, 9.29, 8.7], [4.02, 9.29, 11.5], [8.04, 6.97, 12.77], [4.02, 9.29, 15.87], [6.03, 8.13, 17.14], [6.03, 8.13, 19.93], [4.02, 9.29, 21.2], [6.03, 8.13, 24.3], [4.04, 6.97, 25.53], [7.41, 0.03, 28.34], [5.86, 7.54, 30.32], [4.91, 8.96, 42.97], [-2.53, 5.88, 42.58], [2.63, 6.78, 42.52], [5.21, 6.41, 42.27], [-0.07, 6.68, 42.26], [3.32, 4.22, 41.88], [10.33, 2.78, 42.13], [0.81, 3.38, 41.77], [7.4, 5.69, 41.65], [5.91, 4.03, 41.28], [1.41, 7.68, 40.66], [-1.08, 4.86, 40.5], [1.58, 5.38, 40.18], [5.39, 9.2, 40.25], [-0.14, 1.4, 39.97], [3.63, 7.05, 39.86], [6.16, 6.16, 39.6], [2.33, 2.28, 39.58], [4.1, 4.37, 39.23], [0.44, 3.6, 39.16], [-1.72, 3.13, 38.63], [5.15, 7.92, 38.21], [1.54, 7.18, 38.14], [3.27, 9.27, 37.81], [-0.53, 5.35, 37.8], [1.97, 4.5, 37.53], [5.72, 10.14, 37.45], [0.22, 2.27, 37.17], [3.97, 6.19, 37.13], [6.63, 6.62, 36.8], [4.18, 3.9, 36.77], [2.71, 2.24, 36.24], [-1.81, 5.79, 35.79], [4.77, 8.22, 35.67], [-1.56, 3.48, 35.44], [2.19, 7.37, 35.31], [5.68, 4.79, 35.08], [0.38, 5.2, 34.98], [2.89, 4.44, 34.82], [8.14, 5.66, 34.74], [0.9, 2.57, 34.41], [6.24, 6.96, 34.23], [4.1, 6.52, 33.58], [1.9, 6.08, 33.31], [-1.73, 5.34, 33.28], [0.03, 7.41, 32.81], [5.29, 8.83, 32.96], [-1.17, 2.64, 32.78], [2.43, 8.19, 32.22], [6.13, 5.54, 32.17], [0.59, 4.52, 32.1], [3.23, 4.56, 31.96], [1.06, 2.14, 31.99], [8.71, 5.46, 31.24], [4.22, 9.19, 30.9], [7.93, 3.74, 42.97], [0.48, 0.65, 42.58], [5.65, 1.56, 42.52], [8.22, 1.18, 42.27], [2.94, 1.46, 42.26], [0.3, 9.45, 41.88], [7.32, 8.01, 42.13], [-2.2, 8.61, 41.77], [10.41, 0.46, 41.65], [2.89, 9.26, 41.28], [4.43, 2.45, 40.66], [-4.09, 10.09, 40.5], [4.6, 0.15, 40.18], [8.4, 3.98, 40.25], [-3.16, 6.62, 39.97], [6.65, 1.82, 39.86], [9.18, 0.93, 39.6], [-0.69, 7.51, 39.58], [1.09, 9.6, 39.23], [-2.57, 8.82, 39.16], [-4.74, 8.36, 38.63], [8.17, 2.7, 38.21], [4.55, 1.96, 38.14], [6.29, 4.04, 37.81], [2.49, 0.12, 37.8], [-1.04, 9.72, 37.53], [8.74, 4.92, 37.45], [-2.8, 7.5, 37.17], [6.99, 0.96, 37.13], [9.65, 1.4, 36.81], [1.17, 9.11, 36.76], [-0.3, 7.44, 36.27], [1.23, 0.56, 35.81], [7.82, 3.07, 35.75], [-4.62, 8.69, 35.39], [5.19, 2.21, 35.37], [2.73, 9.96, 35.13], [-2.61, 10.37, 35.09], [-0.1, 9.55, 34.81], [11.21, 0.43, 34.78], [-2.14, 7.73, 34.4], [9.32, 1.75, 34.33], [7.14, 1.3, 33.99], [4.99, 0.8, 33.45], [1.32, 0.12, 33.28], [3.14, 2.1, 33.05], [8.29, 3.52, 33.04], [-4.26, 7.8, 32.69], [5.49, 2.87, 32.39], [9.23, 0.36, 32.41], [-2.23, 9.59, 32.4], [0.43, 10.15, 31.98], [-2.14, 7.3, 31.92], [11.63, 0.59, 31.23], [7.13, 3.69, 30.98]], "relaxed_positions_A": [[2.02, 3.49, 7.43], [0.0, 2.33, 8.7], [0.0, 2.32, 11.5], [4.02, 0.0, 12.77], [0.0, 2.32, 15.87], [2.01, 1.16, 17.14], [2.01, 1.16, 19.93], [0.0, 2.32, 21.2], [2.01, 1.16, 24.3], [0.0, 0.05, 25.51], [9.9, 2.9, 28.36], [2.13, 1.33, 29.91], [0.0, 6.97, 7.43], [-2.01, 5.81, 8.7], [-2.01, 5.81, 11.5], [2.01, 3.48, 12.77], [-2.01, 5.81, 15.87], [0.0, 4.64, 17.14], [0.0, 4.64, 19.93], [-2.01, 5.81, 21.2], [0.0, 4.64, 24.3], [10.04, 3.47, 25.55], [-4.2, 7.55, 28.3], [-0.28, 4.52, 29.59], [4.03, 0.01, 7.43], [-4.02, 9.29, 8.7], [-4.02, 9.29, 11.5], [0.0, 6.97, 12.77], [-4.02, 9.29, 15.87], [-2.01, 8.13, 17.14], [-2.01, 8.13, 19.93], [-4.02, 9.29, 21.2], [-2.01, 8.13, 24.3], [8.07, 6.93, 25.58], [-5.03, 10.18, 28.05], [-1.95, 8.12, 29.67], [6.04, 3.49, 7.43], [4.03, 2.33, 8.7], [4.02, 2.32, 11.5], [8.04, 0.0, 12.77], [4.02, 2.32, 15.87], [6.03, 1.16, 17.14], [6.03, 1.16, 19.93], [4.02, 2.32, 21.2], [6.03, 1.16, 24.3], [4.01, 0.01, 25.67], [1.71, 3.35, 28.23], [8.28, 1.89, 30.34], [4.03, 6.97, 7.43], [2.02, 5.81, 8.7], [2.01, 5.81, 11.5], [6.03, 3.48, 12.77], [2.01, 5.81, 15.87], [4.02, 4.64, 17.14], [4.02, 4.64, 19.93], [2.01, 5.81, 21.2], [4.02, 4.64, 24.3], [2.01, 3.46, 25.48], [-0.07, 6.85, 28.31], [3.49, 4.86, 29.42], [8.05, 0.01, 7.43], [0.0, 9.29, 8.7], [0.0, 9.29, 11.5], [4.02, 6.97, 12.77], [0.0, 9.29, 15.87], [2.01, 8.13, 17.14], [2.01, 8.13, 19.93], [0.0, 9.29, 21.2], [2.01, 8.13, 24.3], [-0.01, 6.98, 25.52], [4.53, 0.27, 28.55], [1.95, 8.16, 29.62], [-2.01, 3.49, 7.43], [8.05, 2.33, 8.7], [8.04, 2.32, 11.5], [12.07, 0.0, 12.77], [8.04, 2.32, 15.87], [10.06, 1.16, 17.14], [10.06, 1.16, 19.93], [8.04, 2.32, 21.2], [10.06, 1.16, 24.3], [8.02, 0.03, 25.62], [5.58, 3.14, 28.92], [10.61, -0.01, 28.95], [-4.02, 6.97, 7.43], [6.04, 5.81, 8.7], [6.03, 5.81, 11.5], [10.06, 3.48, 12.77], [6.03, 5.81, 15.87], [8.04, 4.64, 17.14], [8.04, 4.64, 19.93], [6.03, 5.81, 21.2], [8.04, 4.64, 24.3], [6.02, 3.43, 25.82], [4.12, 7.25, 28.32], [7.94, 4.92, 28.94], [0.0, 0.01, 7.43], [4.03, 9.29, 8.7], [4.02, 9.29, 11.5], [8.04, 6.97, 12.77], [4.02, 9.29, 15.87], [6.03, 8.13, 17.14], [6.03, 8.13, 19.93], [4.02, 9.29, 21.2], [6.03, 8.13, 24.3], [4.05, 6.98, 25.51], [7.43, 0.1, 28.43], [5.76, 7.43, 30.43], [4.9, 8.94, 42.99], [-2.55, 5.85, 42.59], [2.62, 6.75, 42.54], [5.2, 6.38, 42.29], [-0.09, 6.66, 42.27], [3.31, 4.19, 41.89], [10.32, 2.75, 42.15], [0.8, 3.36, 41.78], [7.38, 5.66, 41.67], [5.89, 4.01, 41.29], [1.4, 7.65, 40.68], [-1.09, 4.84, 40.51], [1.57, 5.35, 40.2], [5.37, 9.18, 40.26], [-0.16, 1.37, 39.99], [3.62, 7.02, 39.87], [6.15, 6.13, 39.62], [2.32, 2.26, 39.59], [4.09, 4.35, 39.24], [0.43, 3.57, 39.18], [-1.74, 3.1, 38.65], [5.14, 7.9, 38.23], [1.52, 7.15, 38.15], [3.26, 9.24, 37.83], [-0.54, 5.32, 37.81], [1.96, 4.47, 37.54], [5.71, 10.12, 37.47], [0.2, 2.25, 37.18], [3.96, 6.16, 37.15], [6.61, 6.61, 36.8], [4.17, 3.86, 36.78], [2.69, 2.22, 36.24], [-1.8, 5.75, 35.8], [4.74, 8.2, 35.69], [-1.58, 3.45, 35.38], [2.18, 7.34, 35.32], [5.68, 4.75, 35.09], [0.38, 5.16, 34.96], [2.91, 4.39, 34.8], [8.14, 5.65, 34.74], [0.91, 2.54, 34.37], [6.23, 6.95, 34.25], [4.1, 6.47, 33.63], [1.92, 6.03, 33.33], [-1.77, 5.34, 33.24], [0.05, 7.32, 32.9], [5.25, 8.81, 33.0], [-1.16, 2.58, 32.73], [2.44, 8.12, 32.23], [6.14, 5.54, 32.19], [0.57, 4.48, 32.1], [3.21, 4.57, 31.89], [1.04, 2.08, 31.92], [8.69, 5.59, 31.2], [4.2, 9.1, 30.94], [7.92, 3.71, 42.99], [0.47, 0.63, 42.59], [5.64, 1.53, 42.54], [8.21, 1.16, 42.29], [2.93, 1.43, 42.27], [0.29, 9.42, 41.89], [7.3, 7.98, 42.15], [-2.22, 8.58, 41.78], [10.4, 0.44, 41.67], [2.88, 9.23, 41.29], [4.42, 2.42, 40.68], [-4.11, 10.06, 40.51], [4.59, 0.13, 40.2], [8.39, 3.95, 40.26], [-3.17, 6.6, 39.99], [6.64, 1.8, 39.87], [9.17, 0.9, 39.62], [-0.7, 7.48, 39.59], [1.07, 9.57, 39.24], [-2.59, 8.8, 39.18], [-4.75, 8.33, 38.65], [8.15, 2.67, 38.23], [4.54, 1.93, 38.15], [6.28, 4.02, 37.83], [2.48, 0.1, 37.81], [-1.06, 9.7, 37.54], [8.72, 4.89, 37.47], [-2.81, 7.47, 37.18], [6.97, 0.94, 37.15], [9.64, 1.39, 36.8], [1.15, 9.08, 36.78], [-0.31, 7.42, 36.24], [1.21, 0.54, 35.83], [7.79, 3.02, 35.72], [-4.63, 8.68, 35.38], [5.18, 2.16, 35.35], [2.68, 9.96, 35.11], [-2.62, 10.38, 35.06], [-0.1, 9.57, 34.8], [11.17, 0.43, 34.76], [-2.13, 7.73, 34.38], [9.27, 1.74, 34.27], [7.12, 1.31, 33.81], [4.97, 0.81, 33.39], [1.25, 0.12, 33.29], [3.12, 2.1, 32.99], [8.28, 3.55, 32.99], [-4.25, 7.79, 32.69], [5.49, 2.87, 32.22], [9.14, 0.34, 32.26], [-2.36, 9.64, 32.4], [0.29, 9.89, 32.04], [-2.09, 7.39, 31.89], [11.6, 0.5, 31.19], [7.2, 3.8, 30.93]], "largest_force_eV_per_A": 0.062}, "notes_on_the_results": {"warnings": ["The joined cell has rearranged, moving an atom of Se in InSe by 2.5 Å, and another search could end elsewhere.", "Alone, the slab of Co₂Al₉ has rearranged, moving an atom of Co by 2.3 Å. Its bare levels are that slab's, and the work is measured against it.", "The joined cell is the search's own, and wasn't started again from the lower bare film, so it may not be the lowest. A lower one would have a higher work, and could have another line-up and dipole.", "The comparison with measurements had each search's own bare slabs and joined cell, so it doesn't test a work that is found this way."]}, "run_times": ["structure search with the learned potential PET-MAD and D3 (218 atoms): 422 s on 16 vCPUs (Intel Xeon).", "r²SCAN+rVV10 potentials and edges of a bulk crystal in our DFT code (4 atoms): 8 s on 16 vCPUs (Intel Xeon).", "HSE06 band edges of a bulk crystal in our DFT code (4 atoms): 13 s on 16 vCPUs (AMD EPYC).", "r²SCAN+rVV10 relaxation of a slab in our DFT code, 7 runs (108 to 218 atoms): 113 to 1,834 s each on 16 vCPUs (Intel Xeon).", "r²SCAN+rVV10 single point of a slab in our DFT code, 3 runs (218 atoms): 495 to 735 s each on 60 vCPUs (AMD EPYC, Intel Xeon).", "r²SCAN+rVV10 single point of a slab in our DFT code, 4 runs (108 to 110 atoms): 141 to 530 s each on 16 vCPUs (Intel Xeon).", "r²SCAN+rVV10 relaxation of the film that starts from the table's slab in our DFT code (110 atoms): 263 s on 16 vCPUs (Intel Xeon).", "r²SCAN+rVV10 single point of the film that starts from the table's slab in our DFT code (110 atoms): 119 s on 16 vCPUs (Intel Xeon).", "HSE06 band edges of InSe, at listed points and over the zone, in our DFT code (4 atoms): 20 s on 16 vCPUs (AMD EPYC)."]}